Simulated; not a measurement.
{"formula": "Sr5Cu3", "space_group": "I4/mcm", "property": "orbital make-up of the electronic states", "method": {"name": "r²SCAN, with Löwdin's projections of the states", "program": "our DFT code", "known_error": "In our tests on 61 crystals, our DFT code and VASP agreed within 0.05 eV on a centre and 1 point on a share nine times in ten, but another choice of orbitals often changes a share by 10 to 60% of itself, and typically moves a centre by 0.1 eV, or by 0.3 for an early metal's d and 0.7 for a metal's p."}, "notes": ["Our DFT code projects the states on free atoms' orbitals, made orthogonal by Löwdin's method, and our own script averages over energy, so counts and shares are approximate.", "A shell's centre is the mean energy of the middle 80% of its filled states, over all its element's atoms, and its marks are the means around their 10% and 90% points. Its count includes its share of the bonds, so a formally empty shell has one too.", "Energies are from the Fermi level, and states are counted down to −12 eV. A shell may have gaps between its marks, so its centre is a mean and needn't be a level. Weight in a distant band can pull a mark far out, and the centre too.", "Densities of states are of both spins, and are converged to about 5%, except beside narrow peaks and in dips. Those at the Fermi level are averaged over about 0.1 eV, so beside a steep edge they take in its tail.", "The rest of the states lies in shells that aren't named, such as most elements' outer s, or in no orbital, as between the atoms. Most metals' empty p shells aren't projected on, so their neighbours' counts and shares take in part of that weight.", "The empty d shell of Sr is projected on for the shares, and not for the counts.", "The d shell of Sr is wide enough to take in part of the neighbours' states, so its weight at the Fermi level can be too high."], "structure": {"cell": {"a": 8.142, "c": 15.935}, "sites": [["Sr", "4c", 0, 0, 0], ["Sr", "16l", 0.1737, 0.6737, 0.1429], ["Cu", "4a", 0, 0, 0.25], ["Cu", "8h", 0.395, 0.895, 0]], "relaxed_in": "r²SCAN", "starting_structure": "a guess, made by putting other elements into a known structure and scaling its cell"}, "values": {"filled_shells": {"Cu 3d": {"electrons_per_atom": 9.9, "centre_eV": -2.76, "lower_mark_eV": -3.3, "upper_mark_eV": -2.5}}, "states_at_the_fermi_level_per_eV_per_atom": 0.54, "mean_states_per_eV_per_atom_in_ranges_from_the_fermi_level": {"−1.5 to 0 eV": 0.48, "−0.3 to 0 eV": 0.57, "0 to 0.3 eV": 0.63, "0 to 1.5 eV": 0.99}, "shares_at_the_fermi_level_percent": {"Sr 4d": 66, "Cu 3d": 3, "the rest": 31}, "states_at_the_fermi_level_per_eV_per_atom_of_its_element": {"Sr 4d": 0.57, "Cu 3d": 0.046}}, "ground_state": {"method": "r²SCAN", "program": "our DFT code", "energy_above_hull_meV_per_atom": 80, "magnetic_order": "none"}, "notes_on_the_results": {"notes": ["Within 1.5 eV of the Fermi level the density of states, per eV and atom and averaged over about 0.1 eV, is highest (1.52) at +0.55 eV. It stays above half of that from +0.28 to +1.28 eV. Within 1.5 eV of the Fermi level it is lowest (0.23) at −1.30 eV."]}, "run_times": {"this_property": ["Our DFT code, r²SCAN single point with density of states, 2 runs (16 atoms, 5×5×5 k-mesh, 9×9×9 k-mesh for the density of states): 53 to 64 s each on 16 vCPUs (Intel Xeon).", "Of these, the runs added for the analysis of the shells (methods run: r²SCAN) used 17 vCPU-minutes.", "Of these, the runs added for the analysis of the Fermi level (methods run: r²SCAN) used 14 vCPU-minutes.", "A calculation may also rest on runs that weren't added for it."]}}